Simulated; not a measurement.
{"formula": "SnIr2S5", "space_group": "P2/m", "property": "orbital make-up of the electronic states", "method": {"name": "r²SCAN+rVV10, with Löwdin's projections of the states", "program": "our DFT code", "known_error": "In our tests on 61 crystals, our DFT code and VASP agreed within 0.05 eV on a centre and 1 point on a share nine times in ten, but another choice of orbitals often changes a share by 10 to 60% of itself, and typically moves a centre by 0.1 eV, or by 0.3 for an early metal's d and 0.7 for a metal's p."}, "notes": ["Our DFT code projects the states on free atoms' orbitals, made orthogonal by Löwdin's method, and our own script averages over energy, so counts and shares are approximate.", "A shell's centre is the mean energy of the middle 80% of its filled states, over all its element's atoms, and its marks are the means around their 10% and 90% points. Its count includes its share of the bonds, so a formally empty shell has one too.", "Energies are from the valence-band top, and states are counted down to −12 eV, or −17 for Sn 5s, Sn 5p and S 3p. A shell may have gaps between its marks, so its centre is a mean and needn't be a level. Weight in a distant band can pull a mark far out, and the centre too.", "The shares of the highest filled and the lowest empty state are means over any states that are degenerate with them. Those within 0.3 eV can differ, since a flatter band nearby can outweigh that state.", "The rest of the states lies in shells that aren't named, such as most elements' outer s, or in no orbital, as between the atoms. Most metals' empty p shells aren't projected on, so their neighbours' counts and shares take in part of that weight.", "These states are calculated without spin–orbit coupling, which would split Ir 5d and Sn 5p.", "The remaining notes are on the crystal's structure and ground state.", "The gap in r²SCAN+rVV10 is typically 20 to 30% too narrow, by our tests."], "values": {"filled_shells": {"Sn 5s": {"electrons_per_atom": 1.3, "centre_eV": -7.53, "lower_mark_eV": -13.3, "upper_mark_eV": -3.2}, "Sn 5p": {"electrons_per_atom": 2.1, "centre_eV": null, "lower_mark_eV": null, "upper_mark_eV": -1.4}, "Ir 5d": {"electrons_per_atom": 7.6, "centre_eV": -3.23, "lower_mark_eV": -6.5, "upper_mark_eV": -1.1}, "S 3p": {"electrons_per_atom": 4.4, "centre_eV": -3.92, "lower_mark_eV": -7.4, "upper_mark_eV": -0.9}}, "shares_within_0.3_eV_of_the_valence_band_top_percent": {"S 3p": 71, "Ir 5d": 18, "Sn 5p": 3, "Sn 5s": 1, "the rest": 6}, "shares_within_0.3_eV_of_the_conduction_band_bottom_percent": {"S 3p": 48, "Ir 5d": 36, "Sn 5p": 2, "the rest": 14}, "shares_of_the_highest_filled_state_percent": {"S 3p": 81, "Ir 5d": 6, "Sn 5p": 3, "Sn 5s": 3, "the rest": 7}, "shares_of_the_lowest_empty_state_percent": {"S 3p": 42, "Ir 5d": 40, "Sn 5p": 1, "the rest": 17}}, "structure": {"cell": {"a": 7.27, "b": 3.59, "c": 12.171, "beta": 102.78}, "sites": [["Sn", "2m", 0.1696, 0, 0.3439], ["Ir", "2m", 0.2499, 0, 0.1441], ["Ir", "2n", 0.2559, 0.5, 0.8526], ["S", "2m", 0.1842, 0, 0.7189], ["S", "2m", 0.3424, 0, 0.9737], ["S", "2n", 0.0427, 0.5, 0.0992], ["S", "2n", 0.245, 0.5, 0.4757], ["S", "2n", 0.4618, 0.5, 0.2154]], "relaxed_in": "r²SCAN+rVV10", "starting_structure": "a guess, made by putting other elements into another crystal's structure, and relaxing or resizing it with learned potentials"}, "ground_state": {"method": "r²SCAN+rVV10", "program": "our DFT code", "energy_above_hull_meV_per_atom": 0, "magnetic_order": "none"}, "notes_on_the_results": {"notes": ["Part of Sn 5p lies far down, among the s bands, which pull its lower mark down to −13.0 eV, and can pull its centre too, which comes out at −4.88 eV, so neither is given as a value."]}, "run_times": {"this_property": ["Our DFT code, r²SCAN+rVV10 single point with density of states (16 atoms, 84 k-points, 640-point k-mesh for the density of states): 23 s on 16 vCPUs (AMD EPYC)."]}}